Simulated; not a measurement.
{"series": "Adsorption of CH3F on monoclinic HfO₂(-111)", "what_changes": "how the surface is ended", "about": "These values are gathered from the members' own records, and the series may have further members that aren't given here. A pair of members is compared in the methods that have both. The methods disagree on it if two put it in opposite orders, each by more than any stated margin, and it's otherwise too close to tell if one is within that margin. Signs are counted likewise. A percentage is null where the mean size is within the margin. Agreement between methods doesn't show that they're right.", "quantities": [{"quantity": "adsorption energy, in eV", "methods_and_checks": ["Plane-wave PAW DFT, with one adsorbate in a periodic slab's cell. A learned potential proposed the poses, r²SCAN+rVV10 relaxed the best, and the other functionals took its lowest structure, which they relaxed again on metals and left as it was elsewhere, so another form may be lower in them. Each value is for the lowest structure found in which the adsorbate stays whole, counted from the clean slab and the free adsorbate, and is negative for binding. A member that reacted in every start, or in effect in its lowest structure, is missing. Reactions weren't searched for and no barrier was calculated, so a member with no remark on a lower product may be only metastable too. Members can also differ in their cell, as each one's coverage shows, and unlike surfaces in their slab's thickness and in how fully they're ended."], "members": [{"member": "bare monoclinic HfO₂(-111)", "note": "0.8 per nm²; F bonded to the surface's Hf at 2.31 Å; its class is unchecked against measurements", "r²SCAN+rVV10": -0.8, "rev-vdW-DF2": -0.64, "RPBE-D3": -0.51, "HSE06-D3": -0.7, "ωB97M-V": -0.81}, {"member": "fluorinated monoclinic HfO₂(-111), with 18.3 F per nm²", "note": "0.8 per nm²; F bonded to the surface's Hf at 2.33 Å, with 1 Hf–F bond of the slab opened; counted from a metastable form of the clean slab; its class is unchecked against measurements", "r²SCAN+rVV10": -0.73, "rev-vdW-DF2": -0.53, "RPBE-D3": -0.31, "HSE06-D3": -0.63, "ωB97M-V": -0.71}, {"member": "hydroxylated monoclinic HfO₂(-111), with 2.3 terminal OH and 2.3 bridging OH per nm²", "note": "0.8 per nm²; F bonded to the surface's Hf at 2.33 Å; its class is unchecked against measurements", "r²SCAN+rVV10": -0.81, "rev-vdW-DF2": -0.64, "RPBE-D3": -0.53, "HSE06-D3": -0.7, "ωB97M-V": -0.82}], "agreement": {"margin": 0.05, "all methods": {"on_each_member's_sign": {"agree": 3, "disagree": 0}, "on_each_pair's_order": {"agree": 2, "disagree": 0, "too_close_to_tell": 1}}, "rev-vdW-DF2 against r²SCAN+rVV10": {"on_each_member's_sign": {"agree": 3, "disagree": 0}, "on_each_pair's_order": {"agree": 2, "disagree": 0, "too_close_to_tell": 1}, "mean_difference": 0.177, "mean_absolute_difference_as_percent_of_the_mean_size": 22.6, "mean_absolute_difference_in_changes_between_members_as_percent_of_their_mean_size": 50.0}, "RPBE-D3 against r²SCAN+rVV10": {"on_each_member's_sign": {"agree": 3, "disagree": 0}, "on_each_pair's_order": {"agree": 2, "disagree": 0, "too_close_to_tell": 1}, "mean_difference": 0.33, "mean_absolute_difference_as_percent_of_the_mean_size": 42.3, "mean_absolute_difference_in_changes_between_members_as_percent_of_their_mean_size": 175.0}, "HSE06-D3 against r²SCAN+rVV10": {"on_each_member's_sign": {"agree": 3, "disagree": 0}, "on_each_pair's_order": {"agree": 2, "disagree": 0, "too_close_to_tell": 1}, "mean_difference": 0.103, "mean_absolute_difference_as_percent_of_the_mean_size": 13.2, "mean_absolute_difference_in_changes_between_members_as_percent_of_their_mean_size": 12.5}, "ωB97M-V against r²SCAN+rVV10": {"on_each_member's_sign": {"agree": 3, "disagree": 0}, "on_each_pair's_order": {"agree": 2, "disagree": 0, "too_close_to_tell": 1}, "mean_difference": 0.0, "mean_absolute_difference_as_percent_of_the_mean_size": 1.7, "mean_absolute_difference_in_changes_between_members_as_percent_of_their_mean_size": 37.5}}}]}